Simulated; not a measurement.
{"formula": "K2Cm2Ti3O10", "space_group": "I4/mmm", "property": "magnetic ordering temperature, exchange couplings and magnons", "method": {"name": "r²SCAN fit to collinear orders' energies, with a classical Monte Carlo", "program": "The DFT code and UppASD 6.0.2", "known_error": "Our tests had too few crystals with such spins to give its error."}, "notes": ["The couplings are from the energies of collinear orders, with the relaxed crystal held. 13 runs were made, in cells of up to 34 atoms. The k-meshes have 36 to 49 points.", "The Curie–Weiss temperature is much rougher than an ordering temperature, and can have the wrong sign where couplings compete.", "With the same couplings, quantum spins S would have mean-field and Curie–Weiss temperatures (S + 1)/S times as large as these classical ones.", "The remaining notes are on the crystal's structure and ground state.", "Nearly all the compounds of Cm from which the hull is built are copies of like elements' compounds, so a missing competing phase is likelier than usual.", "The gap in r²SCAN is typically 20 to 30% too narrow, by our tests.", "With spin–orbit coupling a gap in r²SCAN is usually too narrow, so it needn't be nearer the real one than the gap without.", "r²SCAN can choose the wrong magnetic order, or give one to a crystal that really has none."], "caution": "Some of these results are doubtful; see the notes after them.", "values": {"neel_temperature_K": null}, "structure": {"cell": {"a": 3.856, "c": 29.533}, "sites": [["K", "4e", 0, 0, 0.2921], ["Cm", "4e", 0, 0, 0.4281], ["Ti", "2a", 0, 0, 0], ["Ti", "4e", 0, 0, 0.1394], ["O", "4c", 0, 0.5, 0], ["O", "4e", 0, 0, 0.0646], ["O", "4e", 0, 0, 0.1986], ["O", "8g", 0, 0.5, 0.1257]], "relaxed_in": "r²SCAN", "starting_structure": "a guess, made by putting other elements into another crystal's structure, with its cell estimated from like compounds, by learned potentials and a fit to DFT's volumes"}, "ground_state": {"method": "r²SCAN", "program": "dft", "energy_above_hull_meV_per_atom": 15, "magnetic_order": "antiferromagnetic"}, "notes_on_the_results": {"notes": ["Because of the f moments of Cm, none of the figures below is given as a value.", "They are fitted to E = −Σ J e·e over pairs of unit vectors, so a positive J favours parallel spins. There are 6 couplings, out to 10.9 Å, which take in those of longer bonds. Of the couplings, 1 is too small to tell from none, and taken as none. The fit has no separate term for one bond within that reach, at 7.71 Å, so its coupling is either missing or taken in by others. The model lacks a coupling between spins two steps apart along a row of neighbours, at 7.7 Å, which no order in a merely doubled cell can show. The fit misses the energies by 0.00 meV per spin, where those energies span 7.1 meV per spin. The spins are Cm 7.0 μB, by the orders' net moments. Spin–orbit coupling is left out, and the functional describes the f moments of Cm badly, so what follows may be far from the truth.", "The chief couplings in meV, each with the first atom's number of such neighbours and how their spins lie: Cm–Cm −1.42 (4 at 3.86 Å, opposed), −0.29 (1 at 4.25 Å, parallel), −0.06 (4 at 5.45 Å, parallel), −0.36 (4 at 5.74 Å, opposed), −0.03 (4 at 6.91 Å, parallel).", "All of one atom's couplings add up to: Cm +6.45 meV. In such a sum each counts as positive where it favours this order. In the model, parallel spins lie 7.1 meV per spin above this order, with the structure held.", "In the model this order is stable against every small turn, so no spiral, canting or other order lies lower. But the coupling that the model lacks, two steps along a row, can turn such an order into a spiral, and usually lowers the ordering temperature. So a spiral isn't ruled out for the crystal.", "In a classical Monte Carlo (UppASD) it orders at 14 K, against 25 K in mean field. In one direction its order has next to no stiffness, since its layers or chains are hardly coupled or since couplings cancel, and a lone layer or chain of such spins never quite orders. So the Monte Carlo's figure is only an estimate: the temperature at which the order spreads across the finite sample that was simulated, or across one of its layers. Whether and where the real crystal orders would depend on its anisotropy and on quantum fluctuations, which are left out. The Curie–Weiss temperature is −30 K for these classical spins.", "Magnons, by UppASD's linear spin-wave theory without anisotropy: their band is 1.9 meV wide, and long waves travel at 0.80 km/s in the fastest direction. The long waves' speed in the slowest direction couldn't be settled.", "The remaining notes are on the crystal's structure and ground state.", "The ground state's band edges weren't searched for again with spin–orbit coupling, so its gap with that may be too wide."]}, "run_times": {"this_property": ["r²SCAN single point, 8 runs (34 atoms, 36 k-points, spin-polarised): 9 to 79 s each on 16 vCPUs, summing to 4.5 min.", "r²SCAN single point, 5 runs (spin-polarised): from 42 s (17 atoms, 49 k-points) to 2.2 min (34 atoms, 36 k-points) on 4 vCPUs (Intel Xeon), summing to 5.9 min.", "UppASD, classical Heisenberg Monte Carlo temperature scan with the model's ground state and spin waves (4 spins and 34 couplings per cell, supercells of some thousands of spins): 45 s on 16 vCPUs (AMD EPYC).", "Together these used 1.8 vCPU-hours."]}}